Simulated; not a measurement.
{"material": "I-42d AgAlTe₂(101) on P-3m1 GeSb₄Te₇(0001)", "family": "junctions of semiconductors and insulators", "design": {"substrate": "GeSb4Te7", "film": "AgAlTe2", "fit": 1}, "method": "Our DFT code. r²SCAN+rVV10 with PAW at 480 eV and a dipole correction, on two stoichiometric slabs that meet at one interface, in vacuum. A metal's slab is about 12 Å thick, and another's about 18 to 22 Å, or less in the densest crystals. The learned potential PET-MAD, with D3, thins the strained film, relaxes each slab's far face, and searches the placings of a few stored endings. It moves a magnetic metal, and some other magnets, only as a whole, and those thin as a usual metal does. For up to three pairs of endings, DFT then relaxes up to 6 Å on each side of the interface, with the rest of the film rigid, and the same atoms of each slab alone. The values are those of the pair with the highest work of separation less the cost of its two cuts, which is the potential's less what the bare slabs gain in DFT. Band edges are the unstrained bulk crystals' in HSE06, plus spin–orbit shifts from r²SCAN in VASP where an element is as heavy as Cu (in a magnet, only with Se, Br, Te or I). They are lined up by the atoms' potentials in each slab's middle, and followed to the interface along any field there. Where a metal's carriers enter r²SCAN's own bands, they are read just behind the relaxed atoms. The crystals were relaxed once beforehand in VASP's r²SCAN+rVV10, and PET-MAD ranked their faces.", "check_against_measurements": {"summary": "The valence offsets were compared with published measurements on 103 pairs, whatever face was measured, and the conduction offsets on 40, many of them derived from measured gaps. They were 0.91 and 0.93 eV off (root mean square). Half of the valence offsets were within 0.38 eV, but 19 missed by over 1 eV, and the worst by 3.9 eV. Sorted afterwards, those with a face that is said to be made neutral by a partly filled plane, or with a warning of a field, did no better than predicting no change, and those with a gap of over 6 eV were about 1.2 eV off. The work and the dipole are unchecked. About a fifth of the library was added after this comparison: most of its magnets, ordered alloys and semimetals, every crystal of over 24 atoms, and those with Pr, Nd or a noble gas.", "properties": {"valence offset": {"bar": "missed, with a mean error in a change of 0.92 eV, against a bar of 0.35 and 1.76 for predicting no change", "least_change_taken_as_resolved": "0.95 eV"}, "conduction offset": {"bar": "missed, with a mean error in a change of 0.70 eV, against a bar of 0.35 and 1.42 for predicting no change", "least_change_taken_as_resolved": "0.95 eV"}}}, "known_limit": "Our DFT code often warns that a k-mesh, which is shifted off Γ, lacks the crystal's symmetry. For 107 bulk crystals with that warning, the HSE06 gaps were within 0.1 eV of VASP's. Its effect on the slabs is untested.", "no_result": "The electrons did not reach self-consistency.", "run_times": ["r²SCAN+rVV10 potentials and edges of a bulk crystal in our DFT code, 2 runs (8 to 12 atoms): 5 to 17 s each on 16 vCPUs (AMD EPYC).", "HSE06 band edges of a bulk crystal in our DFT code, 2 runs (8 to 12 atoms): 17 to 36 s each on 16 vCPUs (AMD EPYC).", "structure search with the learned potential PET-MAD and D3 (192 atoms): 350 s on 16 vCPUs (AMD EPYC)."]}